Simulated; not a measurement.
{"material": "P-3m1 Mg₃Sb₂(10-11) on F-43m ScNiBi(100)", "family": "junctions of semiconductors and insulators", "design": {"substrate": "ScNiBi", "film": "Mg3Sb2", "fit": 1}, "method": "One abrupt interface between two stoichiometric slabs in vacuum, at 0 K, with the film strained to the substrate. Indices are on the axes of each space group's standard setting. Each crystal was relaxed beforehand in r²SCAN+rVV10 in VASP. The learned potential PET-MAD ranked its faces and endings, and with D3 chose the arrangement, and but for magnetic metals and some other magnets set the film's thinning and inner displacements and each slab's far face, which DFT holds as they are. r²SCAN+rVV10 in our DFT code (PAW, 480 eV, dipole correction) relaxed up to 6 Å on each side of the interface, and the same atoms of each slab alone, for up to three pairs of endings. The values are those of the pair with the highest work of separation less the cost of its two cuts, which is the potential's less what the bare slabs gain in DFT. Band edges are those of the unstrained bulk crystals in HSE06, plus any spin–orbit shift from r²SCAN in VASP, lined up by the atoms' potentials in each slab's middle, and followed to the interface along any field there.", "check_against_measurements": {"summary": "The valence offsets were compared with published measurements on 103 pairs, whatever face was measured, and the conduction offsets on 40, many of them derived from measured gaps. They were 0.91 and 0.93 eV off (root mean square). Half of the valence offsets were within 0.38 eV, but 19 missed by over 1 eV, and the worst by 3.9 eV. Sorted afterwards, those with a face that is said to be made neutral by a partly filled plane, or with a warning of a field, did no better than predicting no change, and those with a gap of over 6 eV were about 1.2 eV off. The work and the dipole are unchecked. About a fifth of the library was added after this comparison: most of its magnets, ordered alloys and semimetals, every crystal of over 24 atoms, and those with Pr, Nd or a noble gas.", "properties": {"valence offset": {"bar": "missed, with a mean error in a change of 0.92 eV, against a bar of 0.35 and 1.76 for predicting no change", "least_change_taken_as_resolved": "0.95 eV"}, "conduction offset": {"bar": "missed, with a mean error in a change of 0.70 eV, against a bar of 0.35 and 1.42 for predicting no change", "least_change_taken_as_resolved": "0.95 eV"}}}, "known_limit": "Our DFT code often warns that a k-mesh, which is shifted off Γ, lacks the crystal's symmetry. For 107 bulk crystals with that warning, the HSE06 gaps were within 0.1 eV of VASP's. Its effect on the slabs is untested.", "warnings": ["Spin–orbit coupling may close or invert ScNiBi's gap, which these edges don't allow for, so they may be out by a few tenths of an eV.", "Nothing tests how far the two crystals would react in time, or whether this interface could be grown. Other faces, endings or oxygen contents can give very different values."], "caution": "Some of these results are doubtful; see the notes after them.", "substrate": {"formula": "ScNiBi", "space_group": "F-43m", "lattice_lengths_A": [6.195, 6.195, 6.195], "face": "(100)", "cells_in_the_ending": 2, "outer_planes_before_relaxing": "Ni, Sc₂Bi₂ at 1.5 Å", "on_the_relaxed_bare_face": "each element's outermost atom lies at a depth of 0.0 Å for Ni, 1.0 Å for Bi and 1.3 Å for Sc", "hse06_gap_eV": 0.2, "r2scan_rvv10_gap_without_spin_orbit_coupling_eV": 0.26, "spin_orbit_coupling_included": true, "bare_ionisation_energy_eV": 3.69, "bare_electron_affinity_eV": 3.49}, "film": {"formula": "Mg3Sb2", "space_group": "P-3m1", "lattice_lengths_A": [4.559, 4.559, 7.203], "face": "(10-11)", "cells_in_the_ending": 1, "outer_planes_before_relaxing": "Mg, Sb at 0.7 Å, Mg at 1.0 Å, Sb at 1.4 Å", "on_the_relaxed_bare_face": "each element's outermost atom lies at a depth of 0.0 Å for Mg and 0.3 Å for Sb", "note": "The lattice lengths are the unstrained crystal's, and the bare levels the strained film's.", "hse06_gap_eV": 0.52, "r2scan_rvv10_gap_without_spin_orbit_coupling_eV": 0.54, "spin_orbit_coupling_included": true, "bare_ionisation_energy_eV": 3.83, "bare_electron_affinity_eV": 3.31}, "fit": "3 cells of Mg₃Sb₂(10-11) on 6 of ScNiBi(100), with [2-1-1-3] along [01-1], in 115.1 Å² and 249 atoms; the film is strained by +4.1% and −1.5% in the plane and −0.9% along its normal", "values": {"valence_offset_eV": -0.68, "conduction_offset_eV": -0.37, "work_of_separation_J_per_m2": 1.34, "shortest_distance_across_A": 2.45, "interface_dipole_eV": -0.54, "alignment": "a broken gap (type III), with the lower conduction edge in Mg₃Sb₂ and the higher valence edge in ScNiBi"}, "standard_errors": {"valence_offset_eV": 0.2, "conduction_offset_eV": 0.2, "interface_dipole_eV": 0.2}, "definitions": {"valence_offset_eV": "The film's valence edge less the substrate's.", "conduction_offset_eV": "The film's conduction edge less the substrate's.", "work_of_separation_J_per_m2": "The energy to part the interface into two relaxed slabs, with the film still strained.", "shortest_distance_across_A": "The shortest distance between an atom of the substrate and one of the film.", "interface_dipole_eV": "How far joining raises the film's levels against the substrate's, from where a common vacuum level puts them.", "standard_errors": "Rough allowances for tied endings, a field in a slab, charge in r²SCAN's bands or a semimetal's gap on the k-mesh. They aren't statistical, and leave out the method's own error."}, "search": ["the learned potential PET-MAD, with D3's dispersion, relaxed 32 placings, and has a work of separation of 1.42 J/m² for this one", "ScNiBi(100) is made neutral by a partly filled outer plane, and ends, before relaxing and in 2 cells of its face, in Ni, Sc₂Bi₂ at 1.5 Å", "Mg₃Sb₂ ends, before relaxing and in one cell of its face, in Mg, Sb at 0.7 Å, Mg at 1.0 Å, Sb at 1.4 Å"], "other_endings": [], "bonding": "shortest distance across 2.45 Å (Mg–Ni, the film's atom first); contacts within 1.17 times their covalent radii and 0.7 Å of both atoms' shortest: Mg–Ni 5.2 per nm² at 2.45–2.84 Å, Sb–Ni 5.2 per nm² at 2.55–2.73 Å, Mg–Bi 5.2 per nm² at 2.90–3.29 Å, Sb–Sc 4.3 per nm² at 2.96–3.26 Å, Mg–Sc 1.7 per nm² at 3.31–3.39 Å", "structure": {"cell_A": [[0.0, 8.761, 0.0], [-13.142, -4.381, 0.0], [0.0, 0.0, 60.48]], "symbols": "Ni Sc Bi Sc Bi Ni Ni Sc Bi Sc Bi Ni Ni Sc Bi Sc Bi Ni Ni Sc Bi Sc Bi Ni Ni Sc Bi Sc Bi Ni Ni Sc Bi Sc Bi Ni Ni Sc Bi Sc Bi Ni Ni Sc Bi Sc Bi Ni Ni Sc Bi Sc Bi Ni Ni Sc Bi Sc Bi Ni Ni Sc Bi Sc Bi Ni Ni Sc Bi Sc Bi Ni Ni Sc Bi Sc Bi Ni Ni Sc Bi Sc Bi Ni Ni Sc Bi Sc Bi Ni Ni Sc Bi Sc Bi Ni Ni Sc Bi Sc Bi Ni Ni Sc Bi Sc Bi Ni Ni Sc Bi Sc Bi Ni Ni Sc Bi Sc Bi Ni Ni Sc Bi Sc Bi Ni Ni Sc Bi Sc Bi Ni Ni Sc Bi Sc Bi Ni Ni Sc Bi Sc Bi Ni Mg Sb Mg Sb Mg Mg Sb Mg Sb Mg Mg Sb Mg Sb Mg Mg Sb Mg Sb Mg Mg Sb Mg Sb Mg Mg Sb Mg Sb Mg Mg Sb Mg Sb Mg Mg Sb Mg Sb Mg Mg Sb Mg Sb Mg Mg Sb Mg Sb Mg Mg Sb Mg Sb Mg Mg Sb Mg Sb Mg Mg Sb Mg Sb Mg Mg Sb Mg Sb Mg Mg Sb Mg Sb Mg Mg Sb Mg Sb Mg Mg Sb Mg Sb Mg Mg Sb Mg Sb Mg Mg Sb Mg Sb Mg Mg Sb Mg Sb Mg Mg Sb Mg Sb Mg", "substrate_atoms": 144, "positions_from_the_learned_potential_A": [[-6.58, 4.38, 6.56], [-6.57, 2.29, 7.86], [-8.9, 4.39, 7.6], [-6.57, 6.49, 7.86], [-13.01, 4.39, 7.6], [-8.76, 2.19, 9.3], [-8.76, -2.19, 9.3], [-4.38, 4.38, 10.78], [-10.95, 2.19, 10.86], [-8.76, 4.38, 10.79], [-10.95, -2.19, 10.86], [-6.57, 4.38, 12.37], [-10.95, 4.38, 12.37], [-10.95, -2.19, 13.92], [-8.76, 4.38, 13.92], [-10.95, 2.19, 13.92], [-8.76, -0.0, 13.92], [-8.76, 2.19, 15.47], [-8.76, -2.19, 15.47], [-13.14, 4.38, 17.02], [-6.57, 6.57, 17.02], [-8.76, 4.38, 17.02], [-6.57, 2.19, 17.02], [-6.57, 4.38, 18.57], [-10.95, 4.38, 18.57], [-6.57, 2.19, 20.12], [-8.76, 4.38, 20.12], [-6.57, 6.57, 20.12], [-4.38, 4.38, 20.12], [-8.76, 2.19, 21.66], [-8.76, -2.19, 21.66], [-13.14, 4.38, 23.21], [-6.57, 6.57, 23.21], [-8.76, 4.38, 23.21], [-6.57, 2.19, 23.21], [-6.57, 4.38, 24.76], [-10.95, 4.38, 24.76], [-10.96, -2.19, 26.26], [-8.76, 4.36, 26.26], [-10.96, 2.19, 26.32], [-8.76, -0.0, 26.28], [-8.77, 2.15, 27.82], [-8.75, -2.2, 27.73], [-8.84, -0.0, 29.42], [-6.61, -2.2, 29.31], [-8.64, 4.32, 29.29], [-6.58, 2.08, 29.4], [-10.74, 4.43, 30.82], [-10.96, 0.0, 6.56], [-10.95, -2.09, 7.86], [-0.14, 4.39, 7.6], [-10.95, 2.11, 7.86], [-4.25, 4.39, 7.6], [-0.0, 2.19, 9.3], [-0.0, 6.58, 9.3], [-8.76, 0.0, 10.78], [-2.19, 2.19, 10.86], [-0.0, 4.38, 10.79], [-2.19, 6.57, 10.86], [-10.95, -0.0, 12.37], [-2.19, 4.38, 12.37], [-2.19, 6.57, 13.92], [-13.14, -0.0, 13.92], [-2.19, 2.19, 13.92], [-0.0, 8.76, 13.92], [0.0, 2.19, 15.47], [-13.14, 2.19, 15.47], [-4.38, 4.38, 17.02], [-10.95, 2.19, 17.02], [0.0, 4.38, 17.02], [-10.95, -2.19, 17.02], [-10.95, 0.0, 18.57], [-2.19, 4.38, 18.57], [-10.95, -2.19, 20.12], [-0.0, 4.38, 20.12], [-10.95, 2.19, 20.12], [-8.76, -0.0, 20.12], [-13.14, -2.19, 21.66], [-13.14, 2.19, 21.66], [-4.38, 4.38, 23.21], [-10.95, 2.19, 23.21], [0.0, 4.38, 23.21], [-10.95, -2.19, 23.21], [-10.95, -0.0, 24.76], [-2.19, 4.38, 24.76], [-2.2, 6.59, 26.32], [-0.01, 4.4, 26.33], [-2.19, 2.19, 26.31], [-0.0, 0.01, 26.31], [-0.02, 2.2, 27.84], [-0.01, 6.6, 27.88], [-13.09, -4.33, 29.45], [-10.96, 2.2, 29.42], [-0.03, 4.46, 29.49], [-10.91, -2.15, 29.27], [-2.24, 4.45, 30.83], [-2.2, 0.0, 6.56], [-2.19, 6.67, 7.86], [-4.52, 0.01, 7.6], [-2.19, 2.11, 7.86], [-8.63, 0.01, 7.6], [-4.38, 6.58, 9.3], [-4.38, 2.2, 9.3], [-0.0, 0.0, 10.78], [-6.57, -2.19, 10.86], [-4.38, 0.0, 10.79], [-6.57, 2.19, 10.86], [-2.19, -0.0, 12.37], [-6.57, -0.0, 12.37], [-6.57, 2.19, 13.92], [-4.38, -0.0, 13.92], [-6.57, 6.57, 13.92], [-4.38, 4.38, 13.92], [-4.38, 6.57, 15.47], [-4.38, 2.19, 15.47], [-8.76, -0.0, 17.02], [-2.19, 2.19, 17.02], [-4.38, 0.0, 17.02], [-2.19, 6.57, 17.02], [-2.19, -0.0, 18.57], [-6.57, 0.0, 18.57], [-2.19, 6.57, 20.12], [-4.38, -0.0, 20.12], [-2.19, 2.19, 20.12], [-0.0, 8.76, 20.12], [-4.38, 6.57, 21.66], [-4.38, 2.19, 21.66], [-8.76, -0.0, 23.21], [-2.19, 2.19, 23.21], [-4.38, 0.0, 23.21], [-2.19, 6.57, 23.21], [-2.19, -0.0, 24.76], [-6.57, 0.0, 24.76], [-6.56, 2.17, 26.31], [-4.37, 0.0, 26.32], [-6.56, 6.57, 26.26], [-4.38, 4.38, 26.31], [-4.38, 6.6, 27.84], [-4.38, 2.15, 27.87], [-4.42, 4.34, 29.36], [-2.18, 2.17, 29.41], [-4.44, -0.05, 29.61], [-2.23, 6.67, 29.44], [-6.98, -0.44, 31.32], [-10.35, 4.45, 53.92], [-12.06, -2.2, 53.59], [-9.7, -0.55, 52.83], [-11.22, 1.94, 52.87], [-12.89, 4.1, 52.09], [-12.16, -1.79, 50.77], [-9.49, -1.09, 50.04], [-11.26, 1.86, 49.78], [-12.93, -4.23, 49.31], [-10.27, 5.23, 48.67], [-9.5, -0.64, 47.29], [-11.22, 1.52, 46.64], [-12.92, 4.32, 46.26], [-10.23, -3.1, 45.88], [-11.96, -0.94, 45.24], [-11.18, 1.95, 43.86], [-12.91, 4.11, 43.21], [-10.22, -3.31, 42.83], [-11.92, -0.52, 42.45], [-9.26, 0.18, 41.81], [-12.87, -4.23, 40.43], [-10.21, 5.23, 39.78], [-11.91, -0.73, 39.4], [-9.22, 0.61, 39.02], [-10.94, 2.77, 38.38], [-10.17, -3.1, 37.0], [-11.89, -1.02, 36.29], [-9.38, 0.63, 36.15], [-10.96, 3.06, 35.61], [-12.71, -3.59, 35.12], [-11.72, -0.8, 33.5], [-9.22, 0.33, 32.58], [-11.16, 2.64, 32.69], [-12.56, -3.43, 32.35], [-9.44, -2.25, 31.81], [-1.58, 1.52, 53.92], [-3.3, 3.64, 53.59], [-0.94, 5.29, 52.83], [-2.45, 7.78, 52.87], [-4.13, 1.18, 52.09], [-3.4, 4.05, 50.77], [-0.73, 4.75, 50.04], [-2.5, 7.7, 49.78], [-4.17, 1.61, 49.31], [-1.51, 2.31, 48.67], [-0.74, 5.2, 47.29], [-2.46, 7.36, 46.64], [-4.16, 1.4, 46.26], [-1.47, 2.74, 45.88], [-3.2, 4.9, 45.24], [-2.42, 7.79, 43.86], [-4.14, 1.19, 43.21], [-1.46, 2.53, 42.83], [-3.16, 5.32, 42.45], [-0.5, 6.02, 41.81], [-4.11, 1.61, 40.43], [-1.45, 2.31, 39.78], [-3.15, 5.12, 39.4], [-0.46, 6.45, 39.02], [-2.18, -0.15, 38.38], [-1.41, 2.74, 37.0], [-3.14, 4.92, 36.33], [-0.35, 5.92, 36.05], [-2.27, 0.35, 35.51], [-4.01, 2.48, 34.86], [-3.24, 5.66, 33.6], [-0.51, 5.44, 32.62], [-1.79, 8.11, 32.39], [-4.34, 3.57, 32.22], [-1.57, 2.7, 32.44], [-5.96, 2.99, 53.92], [-7.68, 5.1, 53.59], [-5.32, 6.75, 52.83], [-6.84, 0.48, 52.87], [-8.51, 2.64, 52.09], [-7.78, 5.51, 50.77], [-5.11, 6.21, 50.04], [-6.88, 0.4, 49.78], [-8.55, 3.07, 49.31], [-5.89, 3.77, 48.67], [-5.12, 6.66, 47.29], [-6.84, 0.06, 46.64], [-8.54, 2.86, 46.26], [-5.85, 4.2, 45.88], [-7.58, -2.4, 45.24], [-6.8, 0.49, 43.86], [-8.53, 2.65, 43.21], [-5.84, 3.99, 42.83], [-7.54, -1.98, 42.45], [-4.88, -1.28, 41.81], [-8.49, 3.07, 40.43], [-5.83, 3.77, 39.78], [-7.53, -2.19, 39.4], [-4.84, -0.85, 39.02], [-6.56, 1.31, 38.38], [-5.79, 4.2, 37.0], [-7.49, -2.39, 36.32], [-4.61, -1.24, 36.19], [-6.67, 1.82, 35.59], [-8.34, 4.03, 34.94], [-7.14, -0.69, 34.14], [-4.69, -0.67, 32.7], [-6.56, 1.89, 32.49], [-8.54, 3.98, 32.2], [-6.24, 5.69, 32.06]], "relaxed_positions_A": [[-6.58, 4.38, 6.56], [-6.57, 2.29, 7.86], [-8.9, 4.39, 7.6], [-6.57, 6.49, 7.86], [-13.01, 4.39, 7.6], [-8.76, 2.19, 9.3], [-8.76, -2.19, 9.3], [-4.38, 4.38, 10.78], [-10.95, 2.19, 10.86], [-8.76, 4.38, 10.79], [-10.95, -2.19, 10.86], [-6.57, 4.38, 12.37], [-10.95, 4.38, 12.37], [-10.95, -2.19, 13.92], [-8.76, 4.38, 13.92], [-10.95, 2.19, 13.92], [-8.76, 0.0, 13.92], [-8.76, 2.19, 15.47], [-8.76, -2.19, 15.47], [-13.14, 4.38, 17.02], [-6.57, 6.57, 17.02], [-8.76, 4.38, 17.02], [-6.57, 2.19, 17.02], [-6.57, 4.38, 18.57], [-10.95, 4.38, 18.57], [-6.57, 2.19, 20.12], [-8.76, 4.38, 20.12], [-6.57, 6.57, 20.12], [-4.38, 4.38, 20.12], [-8.76, 2.19, 21.66], [-8.76, -2.19, 21.66], [-13.14, 4.38, 23.21], [-6.57, 6.57, 23.21], [-8.76, 4.38, 23.21], [-6.57, 2.19, 23.21], [-6.57, 4.38, 24.76], [-10.95, 4.38, 24.76], [-10.95, -2.2, 26.27], [-8.75, 4.36, 26.28], [-10.96, 2.2, 26.32], [-8.77, -0.0, 26.29], [-8.77, 2.16, 27.84], [-8.75, -2.2, 27.77], [-8.85, 0.0, 29.41], [-6.61, -2.2, 29.34], [-8.67, 4.31, 29.32], [-6.59, 2.1, 29.42], [-10.75, 4.43, 30.85], [-10.96, 0.0, 6.56], [-10.95, -2.09, 7.86], [-0.14, 4.39, 7.6], [-10.95, 2.11, 7.86], [-4.25, 4.39, 7.6], [-0.0, 2.19, 9.3], [-0.0, 6.58, 9.3], [-8.76, 0.0, 10.78], [-2.19, 2.19, 10.86], [-0.0, 4.38, 10.79], [-2.19, 6.57, 10.86], [-10.95, 0.0, 12.37], [-2.19, 4.38, 12.37], [-2.19, 6.57, 13.92], [-13.14, 0.0, 13.92], [-2.19, 2.19, 13.92], [0.0, 8.76, 13.92], [0.0, 2.19, 15.47], [-13.14, 2.19, 15.47], [-4.38, 4.38, 17.02], [-10.95, 2.19, 17.02], [0.0, 4.38, 17.02], [-10.95, -2.19, 17.02], [-10.95, 0.0, 18.57], [-2.19, 4.38, 18.57], [-10.95, -2.19, 20.12], [0.0, 4.38, 20.12], [-10.95, 2.19, 20.12], [-8.76, 0.0, 20.12], [-13.14, -2.19, 21.66], [-13.14, 2.19, 21.66], [-4.38, 4.38, 23.21], [-10.95, 2.19, 23.21], [0.0, 4.38, 23.21], [-10.95, -2.19, 23.21], [-10.95, 0.0, 24.76], [-2.19, 4.38, 24.76], [-2.2, 6.58, 26.31], [0.0, 4.4, 26.33], [-2.19, 2.2, 26.32], [-0.01, 0.01, 26.31], [-0.02, 2.21, 27.85], [-0.01, 6.6, 27.88], [-13.06, -4.33, 29.42], [-10.96, 2.18, 29.44], [-0.04, 4.45, 29.46], [-10.92, -2.14, 29.3], [-2.22, 4.46, 30.86], [-2.2, 0.0, 6.56], [-2.19, 6.67, 7.86], [-4.52, 0.01, 7.6], [-2.19, 2.11, 7.86], [-8.63, 0.01, 7.6], [-4.38, 6.58, 9.3], [-4.38, 2.2, 9.3], [-0.0, 0.0, 10.78], [-6.57, -2.19, 10.86], [-4.38, 0.0, 10.79], [-6.57, 2.19, 10.86], [-2.19, 0.0, 12.37], [-6.57, 0.0, 12.37], [-6.57, 2.19, 13.92], [-4.38, 0.0, 13.92], [-6.57, 6.57, 13.92], [-4.38, 4.38, 13.92], [-4.38, 6.57, 15.47], [-4.38, 2.19, 15.47], [-8.76, 0.0, 17.02], [-2.19, 2.19, 17.02], [-4.38, 0.0, 17.02], [-2.19, 6.57, 17.02], [-2.19, 0.0, 18.57], [-6.57, 0.0, 18.57], [-2.19, 6.57, 20.12], [-4.38, 0.0, 20.12], [-2.19, 2.19, 20.12], [0.0, 8.76, 20.12], [-4.38, 6.57, 21.66], [-4.38, 2.19, 21.66], [-8.76, 0.0, 23.21], [-2.19, 2.19, 23.21], [-4.38, 0.0, 23.21], [-2.19, 6.57, 23.21], [-2.19, 0.0, 24.76], [-6.57, 0.0, 24.76], [-6.57, 2.16, 26.31], [-4.37, 0.0, 26.33], [-6.56, 6.59, 26.27], [-4.39, 4.38, 26.32], [-4.38, 6.6, 27.87], [-4.38, 2.15, 27.89], [-4.4, 4.34, 29.38], [-2.18, 2.15, 29.43], [-4.44, -0.04, 29.55], [-2.22, 6.64, 29.43], [-6.92, -0.4, 31.34], [-10.36, 4.45, 54.03], [-12.08, -2.2, 53.7], [-9.72, -0.54, 52.94], [-11.23, 1.95, 52.97], [-12.91, 4.11, 52.19], [-12.18, -1.79, 50.87], [-9.51, -1.09, 50.14], [-11.28, 1.86, 49.88], [-12.95, -4.22, 49.41], [-10.29, 5.24, 48.77], [-9.52, -0.63, 47.39], [-11.24, 1.53, 46.75], [-12.94, 4.33, 46.37], [-10.25, -3.1, 45.98], [-11.98, -0.94, 45.34], [-11.2, 1.95, 43.96], [-12.92, 4.11, 43.32], [-10.24, -3.31, 42.94], [-11.94, -0.51, 42.55], [-9.28, 0.19, 41.91], [-12.89, -4.22, 40.53], [-10.23, 5.24, 39.89], [-11.93, -0.72, 39.51], [-9.24, 0.61, 39.12], [-10.96, 2.77, 38.48], [-10.19, -3.1, 37.1], [-11.9, -1.04, 36.32], [-9.39, 0.6, 36.17], [-10.97, 3.06, 35.72], [-12.76, -3.63, 35.15], [-11.73, -0.87, 33.48], [-9.22, 0.32, 32.62], [-11.17, 2.62, 32.69], [-12.6, -3.5, 32.38], [-9.38, -2.24, 31.78], [-1.6, 1.53, 54.03], [-3.32, 3.64, 53.7], [-0.95, 5.3, 52.94], [-2.47, 7.79, 52.97], [-4.15, 1.19, 52.19], [-3.42, 4.05, 50.87], [-0.75, 4.75, 50.14], [-2.52, 7.7, 49.88], [-4.19, 1.62, 49.41], [-1.53, 2.32, 48.77], [-0.76, 5.21, 47.39], [-2.48, 7.37, 46.75], [-4.18, 1.41, 46.37], [-1.49, 2.74, 45.98], [-3.21, 4.9, 45.34], [-2.44, 7.79, 43.96], [-4.16, 1.19, 43.32], [-1.48, 2.53, 42.94], [-3.18, 5.33, 42.55], [-0.52, 6.03, 41.91], [-4.13, 1.62, 40.53], [-1.47, 2.32, 39.89], [-3.16, 5.12, 39.51], [-0.48, 6.45, 39.12], [-2.2, -0.15, 38.48], [-1.43, 2.74, 37.1], [-3.16, 4.93, 36.44], [-0.36, 5.88, 35.98], [-2.28, 0.38, 35.69], [-4.01, 2.49, 34.91], [-3.26, 5.72, 33.7], [-0.53, 5.43, 32.73], [-1.83, 8.02, 32.11], [-4.31, 3.61, 32.31], [-1.57, 2.66, 32.38], [-5.98, 2.99, 54.03], [-7.7, 5.11, 53.7], [-5.33, 6.76, 52.94], [-6.85, 0.49, 52.97], [-8.53, 2.65, 52.19], [-7.8, 5.51, 50.87], [-5.13, 6.21, 50.14], [-6.9, 0.4, 49.88], [-8.57, 3.08, 49.41], [-5.91, 3.78, 48.77], [-5.14, 6.67, 47.39], [-6.86, 0.07, 46.75], [-8.56, 2.87, 46.37], [-5.87, 4.2, 45.98], [-7.59, -2.4, 45.34], [-6.82, 0.49, 43.96], [-8.54, 2.65, 43.32], [-5.86, 3.99, 42.94], [-7.56, -1.97, 42.55], [-4.9, -1.27, 41.91], [-8.51, 3.08, 40.53], [-5.85, 3.78, 39.89], [-7.54, -2.18, 39.51], [-4.86, -0.85, 39.12], [-6.58, 1.31, 38.48], [-5.81, 4.2, 37.1], [-7.51, -2.4, 36.39], [-4.65, -1.17, 36.25], [-6.66, 1.8, 35.69], [-8.35, 4.0, 34.99], [-7.14, -0.72, 34.15], [-4.65, -0.61, 32.75], [-6.55, 1.93, 32.48], [-8.53, 4.0, 32.26], [-6.22, 5.72, 32.09]], "largest_force_eV_per_A": 0.026}, "notes_on_the_results": {"warnings": ["ScNiBi's bare levels, and so the dipole, are those of its partly filled plane, and may be far from a real surface's. So may the line-up, where the crystals hardly bond.", "In r²SCAN's narrower gaps the two crystals' bands overlap, so charge that passes between them may make the offsets too small.", "The joined cell has rearranged, moving an atom of Mg in Mg₃Sb₂ by 1.4 Å, and another search could end elsewhere."]}, "run_times": ["structure search with the learned potential PET-MAD and D3 (249 atoms): 568 s on 16 vCPUs (AMD EPYC).", "r²SCAN+rVV10 potentials and edges of a bulk crystal in our DFT code, 2 runs (3 to 5 atoms): 9 to 10 s each on 16 vCPUs (AMD EPYC).", "HSE06 band edges of a bulk crystal in our DFT code, 2 runs (3 to 5 atoms): 7 to 8 s each on 16 vCPUs (AMD EPYC).", "r²SCAN+rVV10 relaxation of a slab in our DFT code, 3 runs (105 to 249 atoms): 140 to 1,235 s each on 16 vCPUs (AMD EPYC, Intel Xeon).", "r²SCAN+rVV10 single point of a slab in our DFT code (249 atoms): 749 s on 60 vCPUs (Intel Xeon).", "r²SCAN+rVV10 single point of a slab in our DFT code, 2 runs (105 to 144 atoms): 140 to 311 s each on 16 vCPUs (Intel Xeon)."]}